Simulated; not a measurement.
{"reaction": "BH2Br + H2 → BH3 + HBr", "what": "Hydrogenolysis in the gas: one H of H2 takes the place of Br on B, and that leaves with the other.", "about": "One reaction of two uncharged molecules in the gas. The first is a precursor for atomic layer or chemical vapour deposition, a fragment of one or the product of its earlier exchanges, and the other a co-reactant, etchant, by-product or radical that it may meet. Such reactions run where doses overlap, and are only analogues of those on a surface. The reaction was listed by rule, so the same pair may react faster in another way, and its molecules may never have been made. Each is taken as a monomer, though some, such as BH3 and many of Al's, dimerise. Formulas show which atoms are joined, and no multiple bonds.", "method": {"program": "PySCF 2.15.1, in Gaussian basis sets with density fitting. Elements beyond Kr have scalar-relativistic core potentials, and lighter ones no relativity.", "search": "The learned potential OrbMol-v2 searched each molecule's shapes, conformers and spins. It sought the path from random guesses with the bonds half made, and by drawing the free molecules together, and followed each saddle down on both sides. Isomers of one complex are taken to interconvert freely.", "structures": "The lowest few forms of each molecule and the lowest path's saddles were relaxed in ωB97X-D3(BJ), in def2-TZVP with def2-SVP on C and H. So were that path's intermediates, and the reactants' complex and the deepest one where the potential binds them by over 34 kJ/mol, in one whole spin. That functional also gave the harmonic vibrations (by finite differences), the dipoles, the Mayer bond orders and the Hirshfeld charges, whose free atoms are spherical, spin-restricted Hartree–Fock ones.", "energies": "Single points on those structures in def2-TZVPD, with no counterpoise correction. ωB97M-V is the main method, and each molecule has the spin that is lowest in it. Open shells are unrestricted, and so is a singlet saddle, pair's complex or molecule with a partly filled d shell, where ωB97X-D3(BJ) finds that lower. Those states were tested for stability only in that functional, from which the others start. The d⁰ molecules of Cr, Ru and Os were tested too, unless a doubt says otherwise, but are taken as open shells only where all four functionals prefer that by 8 kJ/mol or more, since exact exchange favours it. Other singlet molecules are restricted and untested. r²SCAN has no exact exchange, and usually puts barriers too low. Spin–orbit coupling is left out, but for the levels of free O, OH and halogen atoms, which are from separate first-order PBE0 runs in our DFT code.", "CCSD(T)": "On restricted Hartree–Fock orbitals with a frozen core, in def2-TZVPP, plus MP2's change on going to def2-QZVPP. It isn't extrapolated to a complete basis. Transition metals' outer s and p shells, and the d shells of Ga to Br and In to I, are correlated in these valence bases with no counterpoise correction, which overbinds their saddles and complexes (by up to 26 kJ/mol, or 39%, in a few tests in MP2).", "thermal_terms": "Ideal gases at 1 bar, of rigid rotors with unscaled harmonic vibrations, each in one conformer. The entropy of modes under about 100 cm⁻¹ is damped by Grimme's formula. All the methods share these terms.", "rates": "Transition-state theory from the free reactants over each saddle, with Eckart's tunnelling. That is in series with their meeting, as hard spheres 5 Å across, and with the products' parting, by detailed balance with such a meeting (or for a single product, with its falling apart at kT/h). They're forward rates, in the limit of high pressure, with any complex in a steady state. An error of 10 kJ/mol changes one eightfold at 300 °C. The shared entropies' error can be tenfold too, and isn't in the spread."}, "known_errors": ["Against measurements on small molecules, ωB97M-V missed three of our five marks. Its reaction enthalpies are off by 7 kJ/mol on average (8%) in 27 cases with no transition metal, which passed, and by 20 (24%) in 14 with one, which missed. Its 16 rates of abstraction are off threefold on average, which passed. Its 12 other rates are off twentyfold, and their changes between like cases by 106%, which missed. The worst are its only two of transition metals: Ti(NMe2)4 with NH3 is ten million times too slow, for no known reason, and Fe(CO)4 with H2, which changes spin, 20,000 times too fast. Its 20 activation energies are off by 7 kJ/mol (42%), which missed. In that order CCSD(T), which lacks that Ti case, is off by 6%, 16%, elevenfold, eightfold and 21%. Four more cases have no calculated rate. Nearly all the rates are of silanes and germanes, and none is of Mo, W, Ru, Rh or Ir, nor of an exchange between centres, a silylation, an addition to an oxo or a transfer of O.", "In 47 random cases with a rate, most of them small, a separate search from other random starts gave one over ten times higher in 1 (2%), by 300,000 times, and over ten times lower in 2.", "DFT refines only the potential's lowest saddle for a stage, unless that fails. "], "molecules": {"BH2Br": {"spin": "singlet", "reacting_bonds": ["B–Br 1.89 Å, order 1.34"], "charges_e": ["B +0.15"], "dipole_D": 0.66, "symmetry_number": 2}, "H2": {"spin": "singlet", "reacting_bonds": ["H–H 0.76 Å, order 1.00"], "dipole_D": 0.0, "symmetry_number": 2}, "BH3": {"spin": "singlet", "reacting_bonds": ["B–H 1.20 Å, order 0.98"], "charges_e": ["B +0.18"], "dipole_D": 0.0, "symmetry_number": 6}, "HBr": {"spin": "singlet", "reacting_bonds": ["H–Br 1.42 Å, order 0.99"], "dipole_D": 0.95, "symmetry_number": 1}}, "reaction_enthalpy_at_298_K_kJ_mol": {"ωB97M-V": 75.6, "PW6B95-D3(BJ)": 81.2, "PBE0-D3(BJ)": 80.0, "r²SCAN-D4": 84.9, "CCSD(T)": 77.7, "range": "9.3 kJ/mol, 12% of their mean size", "signs": "agree"}, "of_which_zero_point_kJ_mol": 4.2, "reaction_entropy_at_298_K_J_mol_K": 10.5, "ωB97M-V_reaction_free_energy_at_1_bar_kJ_mol": {"100 °C": 71.7, "200 °C": 70.9, "300 °C": 70.3, "400 °C": 69.8}, "paths": [{"whole_spin": "singlet", "tries": 192, "path": "The lowest found. A lower one may exist.", "stages": [{"saddle_between": "the reactants' complex and the products' complex, by descents in DFT", "imaginary_mode_cm-1": "640i", "enthalpy_over_the_free_reactants_at_298_K_kJ_mol": {"ωB97M-V": 91.6, "PW6B95-D3(BJ)": 85.3, "PBE0-D3(BJ)": 72.5, "r²SCAN-D4": 75.0, "CCSD(T)": 98.2, "range": "25.7 kJ/mol, 30% of their mean size", "signs": "agree"}, "of_which_zero_point_kJ_mol": 13.3, "entropy_at_298_K_J_mol_K": -113.6, "parting": ["B–Br 2.33 Å, order 0.57", "H–H 1.22 Å, order 0.20"], "forming": ["B–H 1.25 Å, order 0.71", "H–Br 1.58 Å, order 0.58"], "other_bonds_between_the_two": ["B–H 1.50 Å, order 0.18"], "charge_on_the_first_reactants_atoms_e": -0.1, "structure_Å": "B 0.00 0.00 0.00; H -0.94 -0.42 0.60; H 0.48 -0.49 -0.97; Br -0.80 2.03 -0.81; H 0.29 1.46 0.20; H 0.85 0.53 0.75"}]}], "rates": {"°C": [100, 200, 300, 400], "log10_rate_constant_cm3_per_molecule_and_s": {"ωB97M-V": [-25.1, -22.3, -20.4, -19.1], "PW6B95-D3(BJ)": [-24.2, -21.6, -19.8, -18.6], "PBE0-D3(BJ)": [-22.5, -20.2, -18.7, -17.7], "r²SCAN-D4": [-22.9, -20.5, -18.9, -17.9], "CCSD(T)": [-26.0, -23.0, -21.0, -19.6], "range": [3.5, 2.8, 2.3, 1.9]}, "ωB97M-V_log10_chance_per_collision": [-16.3, -13.5, -11.7, -10.4], "ωB97M-V_limited_at_300_°C_by": "a saddle", "ωB97M-V_tunnelling_factor_at_the_highest_saddle": [1.3, 1.2, 1.1, 1.1]}, "run_times": ["search over shapes, conformers and spins, with the learned potential OrbMol-v2, 4 runs (2 to 4 atoms): 12 to 14 s each on 4 vCPUs (AMD EPYC, Intel Xeon).", "ωB97X-D3(BJ) relaxations and vibrations, and single points in four functionals, in PySCF, 4 runs (2 to 4 atoms): 8 to 43 s each on 4 vCPUs (AMD EPYC).", "search for a reaction's path, with the learned potential OrbMol-v2, 2 runs (6 atoms): 171 to 223 s each on 16 vCPUs (AMD EPYC).", "ωB97X-D3(BJ) saddle search and vibrations, and single points in four functionals, in PySCF (6 atoms): 216 s on 4 vCPUs (AMD EPYC).", "CCSD(T) in a triple-zeta basis, and MP2 in that and a quadruple-zeta one, in PySCF, 5 runs (2 to 6 atoms): 4 to 56 s each on 4 vCPUs (AMD EPYC)."]}